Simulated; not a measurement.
{"formula": "Sc2Rh4GaGe", "space_group": "P4/mmm", "property": "Bader charges", "method": {"name": "r²SCAN, with Bader's analysis of the density", "program": "our DFT code", "known_error": "In our tests on over 100 crystals, our DFT code's and VASP's mean charges of an element differed by 0.01 e in the median, and by about 0.3 e at most, in perchlorates, where our DFT code's match a calculation with all the electrons."}, "notes": ["A Bader charge is not an oxidation state: in a salt it's usually smaller, and in an alloy it also counts how the atoms share the space.", "Our own script averages the atoms' charges, and gives any maximum of the density on a bond between two like atoms of a non-metal or metalloid to those atoms.", "Electrons between the atoms, as in an electride, count as an atom's unless the density has a maximum there."], "values": {"mean_charges_e": {"Sc": 1.56, "Rh": -0.87, "Ga": 0.33, "Ge": 0.05}, "mean_basin_volumes_Å3": {"Sc": 9.3, "Rh": 18.1, "Ga": 12.9, "Ge": 14.6}}, "structure": {"cell": {"a": 4.397, "c": 6.129}, "sites": [["Sc", "1a", 0, 0, 0], ["Sc", "1d", 0.5, 0.5, 0.5], ["Rh", "4i", 0, 0.5, 0.2491], ["Ga", "1b", 0, 0, 0.5], ["Ge", "1c", 0.5, 0.5, 0]], "relaxed_in": "r²SCAN", "starting_structure": "a guess, made by putting other elements into another crystal's structure, and relaxing or resizing it with learned potentials"}, "ground_state": {"method": "r²SCAN", "program": "our DFT code", "energy_above_hull_meV_per_atom": 24, "magnetic_order": "none"}, "run_times": {"this_property": ["Our DFT code, r²SCAN single point with Bader charges (8 atoms, 720 k-points): 28 s on 4 vCPUs (AMD EPYC)."]}}